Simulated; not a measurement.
{"formula": "Ti4VSe8", "space_group": "C2/m", "property": "Bader charges", "method": {"name": "r²SCAN, with Bader's analysis of the density", "program": "our DFT code", "known_error": "In our tests on over 100 crystals, our DFT code's and VASP's mean charges of an element differed by 0.01 e in the median, and by about 0.3 e at most, in perchlorates, where our DFT code's match a calculation with all the electrons."}, "notes": ["Sites are numbered by element in the order of the structure's list, and are given only where an element's atoms differ by 0.05 e or more.", "A Bader charge is not an oxidation state: in a salt it's usually smaller, and in an alloy it also counts how the atoms share the space.", "Our own script averages the atoms' charges, and gives any maximum of the density on a bond between two like atoms of a non-metal or metalloid to those atoms.", "Electrons between the atoms, as in an electride, count as an atom's unless the density has a maximum there.", "The remaining notes are on the crystal's structure and ground state.", "Without a U, r²SCAN can turn an insulating sulfide or selenide with moments into a metal, as r²SCAN did GaV₄S₈ in our tests, though most such metals had no gap in HSE06 either.", "r²SCAN can give a metal moments that are too large, or that the real one lacks, and can choose the wrong order."], "values": {"mean_charges_e": {"Ti": 1.66, "V": 1.28, "Se": -0.99}, "charges_of_unlike_sites_e": {"Se1": -1.02, "Se2": -0.91, "Se3": -1.01}, "mean_basin_volumes_Å3": {"Ti": 9.8, "V": 11.3, "Se": 27.8}}, "structure": {"cell": {"a": 12.243, "b": 7.189, "c": 8.658, "beta": 134.29}, "sites": [["Ti", "4g", 0, 0.2642, 0], ["Ti", "4i", 0.2575, 0, 0.51], ["V", "2c", 0, 0, 0.5], ["Se", "4i", 0.0344, 0, 0.8309], ["Se", "4i", 0.4561, 0, 0.1675], ["Se", "8j", 0.2086, 0.2494, 0.6696]], "relaxed_in": "r²SCAN", "starting_structure": "a guess, made by putting other elements into another crystal's structure, and relaxing or resizing it with learned potentials"}, "ground_state": {"method": "r²SCAN", "program": "our DFT code", "energy_above_hull_meV_per_atom": 0, "magnetic_order": "antiferromagnetic"}, "run_times": {"this_property": ["Our DFT code, r²SCAN single point with Bader charges (26 atoms, 180 k-points, spin-polarised): 1.8 min on 16 vCPUs (AMD EPYC)."]}}